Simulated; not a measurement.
{"property": "segregation of a dopant, solute or vacancy to a planar fault", "host": "Ag", "host_structure": "fcc", "fault": "top of the slip by 1/6[1 1 -2] on (1 1 1)", "guest": "Al on a site of Ag", "series": ["Guests on sites of Ag at the top of the slip by 1/6[1 1 -2] on (1 1 1) in fcc Ag"], "definition": "A segregation energy is that of the cell with the guest at a site, less that with it at the reference, 10.7 Å from the fault's middle. A negative one means that the fault binds the guest. The crystal has slipped by 0.52 of the vector, where its energy is highest, so a negative one lowers the barrier to slip.", "method": "r²SCAN, with plane waves and PAW, in a fixed periodic cell of 108 sites, in which the faults lie 21 Å apart and the guest 10.1 Å from its images. The learned potential PET-MAD, which knows no charge, relaxed 15 starts, with the guest or its neighbours pushed off each site. r²SCAN relaxed every atom, from each ideal site, keeping each start's symmetry, with each atomic plane's centre held sideways. The plane waves faded out smoothly about a cutoff of 420 eV, with Gaussian smearing of 0.2 eV, and energies are taken to zero width. It was relaxed on 4×4×1 k-points, and its energy is on 6×6×2. The DFT code's search for lower electronic states ran on each final structure, on the coarser mesh, and included magnetic ones. PBEsol and RPBE repeated the main sites as single points on r²SCAN's structures, at 330 and 330 eV. The structures were scaled by 0.988 for PBEsol and 1.026 for RPBE, which brings the pure host to that functional's own volume. There is no spin–orbit coupling, and no vibration or temperature. Neighbours are listed out to 3.54 Å, or to 1.22 times the nearest one's distance if that is more.", "known_errors": "These segregation energies haven't been checked against measurements. Wider or longer cells, or denser k-meshes, moved the energies of ten substitutional solutes in nonmagnetic elemental metals by 0.005 eV (5%) on average, and at most by 0.02. Larger cells weren't tried in compounds. A search with three times the starts and no symmetry changed one of 13 cases drawn at random, none of them an interstitial, by over 0.01 eV. That was Ni in TiN, by 0.06, which can leave its site in several directions. A metal's expansion is an estimate, corrected by the finer mesh's stress and a guessed stiffness, and can differ by 0.05 Å from its relaxed structure's.", "segregation_energy_on_the_site_nearest_the_fault's_middle_eV": {"r2SCAN": 0.006, "PBEsol": -0.013, "RPBE": 0.001}, "agreement": "A method is within 0.01 of zero, so the sign is unsure. They span 0.019, or 285% of their mean size.", "lowest_site_near_the_fault": {"height_ang": -5.96, "segregation_energy_eV": {"r2SCAN": 0.005, "PBEsol": 0.003, "RPBE": 0.004}}, "sites": [{"height_ang": -1.22, "segregation_energy_eV": {"r2SCAN": 0.006, "PBEsol": -0.013, "RPBE": 0.001}, "r2SCAN": {"without_the_guest": {"neighbours_ang": "2 Ag at 2.839, 9 Ag at 2.904, 1 Ag at 3.479, 1 Ag at 3.527", "bader_charge_e": 0.0}, "neighbours_ang": "2 Ag at 2.791, 1 Ag at 2.844, 4 Ag at 2.858, 2 Ag at 2.866, 2 Ag at 2.885, 1 Ag at 3.523", "move_off_the_site_ang": 0.03, "bader_charge_e": 1.0, "segregation_on_the_coarser_mesh_eV": -0.018}}, {"height_ang": -3.59, "segregation_energy_eV": {"r2SCAN": 0.007, "PBEsol": -0.002, "RPBE": 0.005}, "r2SCAN": {"without_the_guest": {"neighbours_ang": "12 Ag at 2.903", "bader_charge_e": 0.0}, "neighbours_ang": "12 Ag at 2.873", "move_off_the_site_ang": 0.0, "bader_charge_e": 0.98, "segregation_on_the_coarser_mesh_eV": 0.0}}, {"height_ang": -5.96, "segregation_energy_eV": {"r2SCAN": 0.005, "PBEsol": 0.003, "RPBE": 0.004}, "r2SCAN": {"without_the_guest": {"neighbours_ang": "12 Ag at 2.903", "bader_charge_e": 0.0}, "neighbours_ang": "12 Ag at 2.873", "move_off_the_site_ang": 0.0, "bader_charge_e": 0.97, "segregation_on_the_coarser_mesh_eV": 0.011}}, {"height_ang": -8.33, "segregation_energy_eV": {"r2SCAN": 0.002}, "r2SCAN": {"without_the_guest": {"neighbours_ang": "12 Ag at 2.903", "bader_charge_e": 0.0}, "neighbours_ang": "12 Ag at 2.873", "move_off_the_site_ang": 0.0, "bader_charge_e": 0.98, "segregation_on_the_coarser_mesh_eV": 0.006}}, {"height_ang": -10.7, "role": "the reference", "stands_at_eV": 0.0, "r2SCAN": {"without_the_guest": {"neighbours_ang": "12 Ag at 2.903", "bader_charge_e": 0.0}, "neighbours_ang": "12 Ag at 2.873", "move_off_the_site_ang": 0.0, "bader_charge_e": 0.97}}], "change_in_the_fault's_energy_for_each_percent_of_those_sites_mJ_per_m2": {"about": "It's an estimate for dilute guests spread at random, with no segregation. One part sums the energies on the 6 atomic planes of Ag nearest the fault, and is uncertain by about 0.7, from the reference alone. The other is from the fault's own stress, as each per cent changes the lattice by −0.046%, taken as alike along all axes.", "r2SCAN": 0.5, "its_parts": {"from_the_sites": 0.8, "from_the_lattice": -0.3}}, "relaxation_volume_at_the_reference_from_the_cell's_pressure_r2SCAN_ang3": -2.4, "clean_fault_r2SCAN": {"energy_mJ_per_m2": 103, "expansion_along_the_normal_ang": 0.07, "volume_for_each_site_ang3": 17.36}, "perfect_crystal_r2SCAN": {"space_group": "Fm-3m (225)", "unstrained_cell_to_which_the_indices_refer": {"a_ang": 4.105, "b_ang": 4.105, "c_ang": 4.105, "alpha": 90.0, "beta": 90.0, "gamma": 90.0}, "bulk_modulus_at_fixed_shape_and_sites_GPa": 103}, "structures_r2SCAN": {"about": "The atoms are those nearest the guest, in Å from it, with z along the fault's normal.", "cell_ang": [[8.708, -5.028, 0.0], [0.0, 10.055, 0.0], [0.755, 0.436, 21.407]], "at_a_height_of_-1.22_ang": ["Al 0.000 0.000 0.000", "Ag 0.745 -1.212 2.402", "Ag -0.678 1.251 2.402", "Ag -1.432 -0.827 -2.313", "Ag 1.443 -0.826 -2.324", "Ag 0.006 1.663 -2.324", "Ag -1.422 -2.481 0.040", "Ag -2.860 0.009 0.040", "Ag 1.432 2.482 0.043", "Ag 2.865 0.000 0.043", "Ag 1.443 -2.498 0.010", "Ag -1.441 2.499 0.010", "Ag -2.160 -1.247 2.489", "Ag 2.226 1.285 2.492", "Ag 2.916 1.683 -2.339", "Ag 0.001 -3.362 -2.354", "Ag -2.912 1.682 -2.354", "Ag -0.699 -3.757 2.471", "Ag -3.603 1.274 2.471", "Ag 3.667 -1.238 2.474", "Ag 0.761 3.795 2.474", "Ag -0.688 -0.397 4.826", "Ag 2.202 -3.740 2.459", "Ag -2.138 3.777 2.459", "Ag 0.003 -1.671 -4.709", "Ag -1.446 0.838 -4.709", "Ag 1.456 0.840 -4.708", "Ag -4.345 -0.834 -2.334", "Ag -2.894 -3.346 -2.334", "Ag 2.902 -3.352 -2.342"], "at_the_reference": ["Al 0.000 0.000 0.000", "Ag 1.435 0.828 2.347", "Ag -1.435 -0.828 -2.347", "Ag 1.437 2.488 0.000", "Ag 2.873 0.000 0.000", "Ag 0.000 -1.658 2.347", "Ag 1.436 -0.829 -2.347", "Ag -1.437 -2.488 0.000", "Ag 1.436 -2.488 0.000", "Ag -1.436 0.829 2.347", "Ag 0.000 1.658 -2.347", "Ag -2.873 0.000 0.000", "Ag -1.436 2.488 0.000", "Ag 0.000 -3.361 -2.377", "Ag 2.910 -1.680 2.377", "Ag -2.910 1.680 -2.377", "Ag 0.000 3.361 2.377", "Ag 2.911 1.681 -2.377", "Ag -2.911 -1.681 2.377", "Ag 2.899 3.349 2.367", "Ag -4.350 -0.836 -2.367", "Ag 4.350 0.836 2.367", "Ag -2.899 -3.349 -2.367", "Ag 1.452 -4.185 2.366", "Ag 2.899 -3.350 -2.366", "Ag -2.899 3.350 2.366", "Ag -1.452 4.185 -2.366", "Ag 1.450 0.837 -4.737", "Ag -1.450 -0.837 4.737", "Ag 1.450 -0.837 4.738"]}, "run_times": ["r²SCAN relaxation of the perfect crystal, in the DFT code (1 atoms): 11 s on 8 vCPUs (AMD EPYC).", "r²SCAN single points of the perfect crystal, in the DFT code (9 atoms): 43 s on 8 vCPUs (AMD EPYC).", "r²SCAN relaxations and single points along a slip, in the DFT code, 2 runs (9 atoms): 97 to 761 s each on 16 vCPUs (AMD EPYC).", "a search of a guest's sites and forms on the learned potential PET-MAD (108 atoms): 44 s on 16 vCPUs (AMD EPYC).", "r²SCAN runs of the wide cell without a guest, in the DFT code, 2 runs (108 atoms): 125 to 490 s each on 16 vCPUs (AMD EPYC, Intel Xeon).", "r²SCAN relaxation and single point of a guest at one site, in the DFT code, 5 runs (108 atoms): 934 to 2,503 s each on 16 vCPUs (Intel Xeon 6975P-C, Intel Xeon Platinum 8375C, Intel Xeon Platinum 8488C).", "PBEsol search for the perfect crystal's volume, in the DFT code (1 atoms): 5 s on 8 vCPUs (AMD EPYC).", "PBEsol single points on r²SCAN's structures, in the DFT code, 4 runs (108 atoms): 423 to 1,033 s each on 16 vCPUs (AMD EPYC 9755, Intel Xeon).", "RPBE search for the perfect crystal's volume, in the DFT code (1 atoms): 6 s on 8 vCPUs (AMD EPYC).", "RPBE single points on r²SCAN's structures, in the DFT code, 4 runs (108 atoms): 382 to 575 s each on 16 vCPUs (AMD EPYC, AMD EPYC 9755, Intel Xeon)."]}